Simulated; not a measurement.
{"property": "energy of slip along a plane", "host": "CdTe", "host_structure": "zinc-blende", "slip": "slip by 1/6[1 1 -2] on (1 1 1), in the glide set", "condition": "2×10²⁰ free holes per cm³", "series": ["The slip by 1/6[1 1 -2] on (1 1 1), in the glide set in zinc-blende CdTe, by free carriers"], "definition": "It's the generalised stacking-fault energy: the excess over the perfect crystal, for each unit of area, as the crystal above a plane slips on that below. Its highest value is the unstable fault energy, and isn't a dislocation's Peierls barrier. On the straight path the atoms and the cell relax only along the normal. No atom relaxes along the vector, and the plane keeps its smallest cell, so a lower route may exist. The carriers have a uniform background of opposite charge in place of dopants, in the neutral crystal's lattice. The smearing weakens their binding, and a deep level can draw only on the carriers of this short cell.", "method": "r²SCAN, with plane waves and PAW, in a leaning periodic cell of 12 atoms with no vacuum, and one slip plane in its 23 Å. The learned potential PET-MAD mapped 99 shifts, up to 0.9 Å to either side of the straight path, in the unstrained neutral crystal. It found no route over 4% lower, and r²SCAN's top fell by under 2% when it was shaken and freed sideways. The plane waves faded out smoothly about a cutoff of 390 eV, with Gaussian smearing of 0.1 eV, and energies are taken to zero width. It was relaxed on 8×8×1 k-points, and its energy is on 18×18×2. The DFT code's search for lower electronic states ran on each final structure, and included magnetic ones. HSE06, PBEsol and LDA repeated the highest points and the end as single points on r²SCAN's structures, at 300, 300 and 300 eV. The structures were scaled by 0.990 for PBEsol and 0.977 for LDA, which brings the pure host to that functional's own volume. HSE06 took the coarser mesh, and its energies add r²SCAN's change from that to the finer one. There is no spin–orbit coupling, and no vibration or temperature. Neighbours are listed out to 3.46 Å, or to 1.22 times the nearest one's distance if that is more.", "known_errors": "The energy of slip hasn't been checked against measurements. Cells half as long again moved six curves' tops by 0.3% on average. A search on a wider grid, with about four times the points, found no lower unbroken path for any of 20 curves drawn at random. The effect of strain or of carriers hasn't been checked against measurements.", "geometry_r2SCAN": {"vector_in_the_printed_cells_ang": [2.318, 1.338, 0.0], "its_length_ang": 2.677, "gap_between_the_atomic_planes_ang": 0.946}, "straight_path": {"highest_energy_mJ_per_m2": {"r2SCAN": 470, "HSE06": 458, "PBEsol": 509, "LDA": 569}, "agreement": "The methods agree on the sign. They span 111, or 22% of their mean size.", "its_share_of_the_vector": 0.5, "steepest_slope_r2SCAN_GPa": 5.93, "curve_r2SCAN": {"share_of_the_vector": [0.1, 0.2, 0.3, 0.4, 0.5, 0.6, 0.7, 0.8, 0.9, 1.0], "energy_mJ_per_m2": [92.3, 248, 372, 446, 470, 447, 375, 253, 100.0, 8.9], "restoring_stress_GPa": [5.62, 5.51, 3.72, 1.81, 0.03, -1.74, -3.65, -5.43, -5.53, 0.0], "expansion_along_the_normal_ang": [0.07, 0.19, 0.29, 0.36, 0.38, 0.36, 0.3, 0.2, 0.09, 0.01], "shortest_distance_across_the_plane_ang": ["Te–Cd 2.75", "Te–Cd 2.72", "Te–Cd 2.71", "Te–Cd 2.71", "Te–Cd 2.71", "Te–Cd 2.71", "Te–Cd 2.71", "Te–Cd 2.72", "Te–Cd 2.76", "Te–Cd 2.84"]}, "at_the_highest_point_r2SCAN": {"on_the_coarser_mesh_mJ_per_m2": 470, "nearest_inequivalent_atoms": [{"element": "Te", "height_ang": -4.46, "neighbours_ang": "4 Cd at 2.836", "bader_charge_e": -0.6}, {"element": "Cd", "height_ang": -3.53, "neighbours_ang": "4 Te at 2.835", "bader_charge_e": 0.64}, {"element": "Te", "height_ang": -0.7, "neighbours_ang": "2 Cd at 2.705, 1 Cd at 2.833", "bader_charge_e": -0.61}, {"element": "Cd", "height_ang": 0.7, "neighbours_ang": "2 Te at 2.705, 1 Te at 2.789", "bader_charge_e": 0.61}, {"element": "Te", "height_ang": 3.49, "neighbours_ang": "1 Cd at 2.789, 3 Cd at 2.846", "bader_charge_e": -0.6}, {"element": "Cd", "height_ang": 4.45, "neighbours_ang": "1 Te at 2.819, 3 Te at 2.846", "bader_charge_e": 0.63}], "cell_ang": [[4.637, 0.0, 0.0], [2.318, 4.016, 0.0], [1.159, 0.669, 23.093]], "atoms_ang": ["Cd 2.318 1.339 0.396", "Te 2.318 1.339 3.228", "Cd 4.637 2.677 4.175", "Te 4.637 2.677 7.013", "Cd 6.955 4.016 7.947", "Te 6.955 4.016 10.780", "Cd 3.478 2.008 12.175", "Te 3.478 2.008 14.963", "Cd 5.796 3.346 15.930", "Te 5.796 3.346 18.749", "Cd 1.159 0.669 19.710", "Te 1.159 0.669 22.535"]}}, "energy_at_the_straight_path's_end_mJ_per_m2": {"r2SCAN": 8.9, "HSE06": 8.8, "PBEsol": 11.5, "LDA": 14.2}, "perfect_crystal_r2SCAN": {"space_group": "F-43m (216)", "unstrained_cell_to_which_the_indices_refer": {"a_ang": 6.558, "b_ang": 6.558, "c_ang": 6.558, "alpha": 90.0, "beta": 90.0, "gamma": 90.0}, "bulk_modulus_at_fixed_shape_and_sites_GPa": 40, "unstrained_gap_eV": 1.17, "atoms": [{"element": "Cd", "neighbours_ang": "4 Te at 2.839", "bader_charge_e": 0.62}, {"element": "Te", "neighbours_ang": "4 Cd at 2.839", "bader_charge_e": -0.61}]}, "run_times": ["r²SCAN relaxation of the perfect crystal, in the DFT code (2 atoms): 9 s on 8 vCPUs (AMD EPYC).", "a search of paths of slip on the learned potential PET-MAD (6 atoms): 28 s on 16 vCPUs (AMD EPYC).", "r²SCAN single points of the perfect crystal, in the DFT code (12 atoms): 54 s on 8 vCPUs (AMD EPYC).", "r²SCAN relaxations and single points along a slip, in the DFT code, 2 runs (12 atoms): 155 to 1,333 s each on 16 vCPUs (AMD EPYC, Intel Xeon 6975P-C).", "HSE06 single points on r²SCAN's structures, in the DFT code (12 atoms): 470 s on 16 vCPUs (AMD EPYC 9755).", "PBEsol search for the perfect crystal's volume, in the DFT code (2 atoms): 4 s on 8 vCPUs (AMD EPYC).", "PBEsol single points on r²SCAN's structures, in the DFT code (12 atoms): 142 s on 16 vCPUs (Intel Xeon).", "LDA search for the perfect crystal's volume, in the DFT code (2 atoms): 3 s on 8 vCPUs (AMD EPYC).", "LDA single points on r²SCAN's structures, in the DFT code (12 atoms): 89 s on 16 vCPUs (AMD EPYC)."]}